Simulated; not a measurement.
{"series": "Competing phases: perovskite SrTiO₃ with 6 M for Sr in 8 formula units, with its cations in a quasi-random order, stress-free", "what_changes": "M", "about": "These values are gathered from the members' own records, and the series may have further members that aren't given here. A pair of members is compared in the methods that have both. The methods disagree on it if two put it in opposite orders, each by more than any stated margin, and it's otherwise too close to tell if one is within that margin. Signs are counted likewise. A percentage is null where the mean size is within the margin. Agreement between methods doesn't show that they're right.", "quantities": [{"quantity": "its energy over the compounds into which it could split, in meV per formula unit", "methods_and_checks": ["DFT in VASP at 0 K, in small ordered cells, from structures that the learned potential PET-MAD proposed. Each functional has its own relaxations, but for HSE06, which is on the r²SCAN+rVV10 structures. For such cells it has no check against measurements. A doped cell is one arrangement in one shape of cell, either of which can decide the sign of a change."], "members": [{"member": "Ba", "note": "As the cell repeats, its remaining Sr atoms form endless rows of sites under 4 Å apart.", "r²SCAN+rVV10": 14.5, "PBEsol": 10.9, "LDA": 11.8, "HSE06": 16.1}, {"member": "Ca", "note": "As the cell repeats, its remaining Sr atoms form endless rows of sites under 4 Å apart. "}, {"member": "Pb", "note": "As the cell repeats, its remaining Sr atoms form endless rows of sites under 4 Å apart.", "r²SCAN+rVV10": 17.7, "PBEsol": 15.6, "LDA": 13.3, "HSE06": 31.7}]}]}